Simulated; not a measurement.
{"series": "Adsorption of SiMe3(NHSiMe3) on NHx-ended nitrides", "what_changes": "the nitride", "about": "These values are gathered from the members' own records, and the series may have further members that aren't given here. A pair of members is compared in the methods that have both. The methods disagree on it if two put it in opposite orders, each by more than any stated margin, and it's otherwise too close to tell if one is within that margin. Signs are counted likewise. A percentage is null where the mean size is within the margin. Agreement between methods doesn't show that they're right.", "quantities": [{"quantity": "adsorption energy, in eV", "methods_and_checks": ["Plane-wave PAW DFT, with one adsorbate in a periodic slab's cell. A learned potential proposed the poses, r²SCAN+rVV10 relaxed the best, and the other functionals took its lowest structure, which they relaxed again on metals and left as it was elsewhere, so another form may be lower in them. Each value is for the lowest structure found in which the adsorbate stays whole, counted from the clean slab and the free adsorbate, and is negative for binding. A member that reacted in every start, or in effect in its lowest structure, is missing. Reactions weren't searched for and no barrier was calculated, so a member with no remark on a lower product may be only metastable too. Members can also differ in their cell, as each one's coverage shows, and unlike surfaces in their slab's thickness and in how fully they're ended."], "members": [{"member": "AlN(0001), with NH₂ on three in four of the top Al atoms and NH₃ on the rest", "note": "1.0 per nm²; no bond to the surface; its class is unchecked against measurements", "r²SCAN+rVV10": -0.6, "rev-vdW-DF2": -0.54, "RPBE-D3": -0.65, "HSE06-D3": -0.7, "ωB97M-V": -0.67}, {"member": "β-Si₃N₄(0001) with 6.0 NH₂ and 6.0 NH per nm²", "note": "0.7 per nm²; hydrogen-bonded; its class is unchecked against measurements", "r²SCAN+rVV10": -0.64, "rev-vdW-DF2": -0.55, "RPBE-D3": -0.69, "HSE06-D3": -0.75, "ωB97M-V": -0.68}, {"member": "TiN(111), with a full layer of NH in the places of the next N", "note": "0.7 per nm²; no bond to the surface; its class is unchecked against measurements", "r²SCAN+rVV10": -0.73, "rev-vdW-DF2": -0.61, "vdW-DF2": -0.63}, {"member": "GaN(0001), with NH₂ on three in four of the top Ga atoms and NH₃ on the rest", "note": "1.0 per nm²; no bond to the surface; its class is unchecked against measurements", "r²SCAN+rVV10": -0.6, "rev-vdW-DF2": -0.52, "RPBE-D3": -0.62, "HSE06-D3": -0.68, "ωB97M-V": -0.66}, {"member": "θ-TaN(0001), with a full layer of NH in the places of the next N", "note": "1.1 per nm²; no bond to the surface; its class is unchecked against measurements", "r²SCAN+rVV10": -0.78, "rev-vdW-DF2": -0.66, "vdW-DF2": -0.68}], "agreement": {"margin": 0.05, "all methods": {"on_each_member's_sign": {"agree": 5, "disagree": 0}, "on_each_pair's_order": {"agree": 6, "disagree": 0, "too_close_to_tell": 4}}, "rev-vdW-DF2 against r²SCAN+rVV10": {"on_each_member's_sign": {"agree": 5, "disagree": 0}, "on_each_pair's_order": {"agree": 6, "disagree": 0, "too_close_to_tell": 4}, "mean_difference": 0.094, "mean_absolute_difference_as_percent_of_the_mean_size": 14.0, "mean_absolute_difference_in_changes_between_members_as_percent_of_their_mean_size": 32.7}, "RPBE-D3 against r²SCAN+rVV10": {"on_each_member's_sign": {"agree": 3, "disagree": 0}, "on_each_pair's_order": {"agree": 0, "disagree": 0, "too_close_to_tell": 3}, "mean_difference": -0.04, "mean_absolute_difference_as_percent_of_the_mean_size": 6.5, "mean_absolute_difference_in_changes_between_members_as_percent_of_their_mean_size": null}, "HSE06-D3 against r²SCAN+rVV10": {"on_each_member's_sign": {"agree": 3, "disagree": 0}, "on_each_pair's_order": {"agree": 0, "disagree": 0, "too_close_to_tell": 3}, "mean_difference": -0.0967, "mean_absolute_difference_as_percent_of_the_mean_size": 15.8, "mean_absolute_difference_in_changes_between_members_as_percent_of_their_mean_size": null}, "ωB97M-V against r²SCAN+rVV10": {"on_each_member's_sign": {"agree": 3, "disagree": 0}, "on_each_pair's_order": {"agree": 0, "disagree": 0, "too_close_to_tell": 3}, "mean_difference": -0.0567, "mean_absolute_difference_as_percent_of_the_mean_size": 9.2, "mean_absolute_difference_in_changes_between_members_as_percent_of_their_mean_size": null}, "vdW-DF2 against r²SCAN+rVV10": {"on_each_member's_sign": {"agree": 2, "disagree": 0}, "on_each_pair's_order": {"agree": 0, "disagree": 0, "too_close_to_tell": 1}, "mean_difference": 0.1, "mean_absolute_difference_as_percent_of_the_mean_size": 13.2, "mean_absolute_difference_in_changes_between_members_as_percent_of_their_mean_size": 0.0}}}]}